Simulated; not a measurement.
{"property": "nucleation of a metal on a surface: a small cluster", "metal": "Pt", "atoms": 2, "substrate": "bare C54-TiSi₂(001)", "series": ["Pt clusters on bare C54-TiSi₂(001), by the number of atoms", "Clusters of 2 atoms on bare C54-TiSi₂(001), by the metal", "Clusters of 2 Pt atoms, by the substrate"], "slab": "The slab was cut from the bulk crystal, with 4 atomic layers. The lowest 2 are held at the bulk's places. Its cell has 96 atoms. This four-layer slab takes a slight (2×1) distortion, which is calculated and not a measured one. This clean face is only metastable. ", "method": "Plane-wave PAW DFT, with a dipole correction, a 3×3 k-mesh and 0.15 eV of Gaussian smearing, from which the energies are extrapolated to none. r²SCAN+rVV10 (cutoff 570 eV) chose the structures. RPBE (420 eV) and PBEsol (420 eV) relaxed those again wherever they give a value, with no wider search. All are on r²SCAN+rVV10's lattice. In the DFT code each final energy had a search for lower electronic states with collinear spins, which doesn't try every magnetic order. There is no spin–orbit, zero-point or thermal term, and no vibrations were calculated. The free atom is in each method's lowest state, which needn't be the real atom's.", "search": "The learned potentials PET-MAD-S v1.6.0 and PET-OMat-S v1.0.0 (with D3) and a third one relaxed 486 random, grown and altered starts, some of them as deep as the lone adatom, and any that split or came within 4.3 Å of its periodic image was dropped. r²SCAN+rVV10 at 450 eV on a 2×2 k-mesh shifted off Γ began to relax 15 of their low structures, and went on with 6, of which 2 had the full settings. A potential also chose some of the relaxations' steps, but every structure here ends on DFT's own forces (at most 0.06 eV/Å, or 0.08 in the other relaxed methods). The lone adatom was relaxed from a structure that another search had found.", "definitions": "On the learned potentials most of this metal's clusters break bonds of this surface, so flat and heaped ones aren't compared. The energies are of the lowest structure that was met by relaxing clusters onto the surface, and include any reaction, so the binding against free atoms is only a lower bound. A positive binding is a gain.", "known_errors": "This method missed our own marks against measurements. In r²SCAN+rVV10, dimers' binding on metals had a median error of 47% (0.09 eV; always guessing the measured median gives 34%), too strong in 6 of 14, with the right sign in 10 of 11 changes over 0.1 eV. Lone atoms' binding, nearly all on metals, had a median error of 26% (0.53 eV; always guessing the measured median gives 15%), too strong in 21 of 26, with the right sign in 48 of 62 changes over 0.1 eV. Whether the flat cluster of six is the lower gave the observed wetting in 50 of 59 pairs, and wrongly said 'wets' in 9 and 'does not wet' in 0, while guessing that metals alone are wetted gets 50. No nitride, silica or passivated face was among these. A search of twice the effort from another seed, on 5 random pairs of this sort, ended over 0.1 eV lower for 3 of 10 structures and as much higher for 1 (by at most 0.6 eV, or 4% of that one's binding against free atoms).", "doubts": ["Some of these results are doubtful; see the notes after them."], "energies_eV": {"binding per atom, against lone adatoms": {"r²SCAN+rVV10": -0.24, "RPBE": -0.14, "PBEsol": -0.21}, "energy per atom over the bulk metal": {"r²SCAN+rVV10": -1.77, "RPBE": -1.45, "PBEsol": -1.55}, "binding per atom, against free atoms": {"r²SCAN+rVV10": 7.88, "RPBE": 6.28, "PBEsol": 7.96}}, "agreement_on_the_sign": {"binding per atom, against lone adatoms": "all 3 methods agree"}, "structures_in_r²SCAN+rVV10": {"surface_cell_ang": [[12.55, 0.0], [-1.76, 12.49]], "lowest": {"shape": "a line", "distances_between_neighbours_ang": [2.72], "each_atom's_nearest_in_the_slab_ang": ["Si 2.35, Si 2.39, Si 2.45, Si 2.48, Si 2.51, Ti 2.69", "Si 2.29, Si 2.39, Si 2.40, Si 2.50, Ti 2.60"], "heights_over_the_clean_slab's_highest_atom_but_H_ang": [-0.39, -0.23], "slab_bonds_parted": {"Si–Si": 5, "Si–Ti": 2}, "largest_move_of_a_slab_atom_but_H_ang": 1.62, "bader_charge_e": -4.04, "atoms'_Hirshfeld_moments_muB": [0.0, 0.0], "moment_of_the_cell_muB": 0.0, "work_function_eV": 4.21, "binding_within_the_cluster_lifted_off_and_frozen_eV": 2.62, "binding_of_that_frozen_cluster_to_the_slab_eV": 13.14, "distance_to_its_periodic_image_ang": 10.0, "atoms_from_its_middle_ang": ["Pt -1.28 -0.44 -0.08", "Pt 1.28 0.44 0.08"], "nearest_slab_atoms_ang": ["Si 3.20 -0.38 1.02", "Si -2.59 0.07 -1.96", "Si -1.75 -2.35 1.29", "Si -0.52 1.54 1.20", "Si 2.13 1.50 -1.90", "Si 0.33 -0.76 -1.89", "Si -3.70 -1.06 0.23", "Ti 1.87 2.96 0.34", "Ti 0.88 -2.18 0.46", "Ti -3.17 1.43 0.33", "Ti -1.55 -2.71 -1.80", "Ti 2.97 -1.14 -1.79", "Ti -0.64 1.96 -1.75"]}}, "lone_adatom": {"binding_against_the_free_atom_eV": {"r²SCAN+rVV10": 8.12, "RPBE": 6.41, "PBEsol": 8.17}, "in_r²SCAN+rVV10": {"each_atom's_nearest_in_the_slab_ang": ["Si 2.33, Si 2.37, Si 2.38, Si 2.40, Si 2.58, Ti 2.67"], "heights_over_the_clean_slab's_highest_atom_but_H_ang": [-0.42], "slab_bonds_parted": {"Si–Si": 4, "Si–Ti": 1}, "largest_move_of_a_slab_atom_but_H_ang": 1.56, "bader_charge_e": -2.33, "atoms'_Hirshfeld_moments_muB": [0.0], "moment_of_the_cell_muB": 0.0, "work_function_eV": 4.1}}, "free_atom's_unpaired_electrons": {"r²SCAN+rVV10": 2.0, "RPBE": 2.0, "PBEsol": 2.0}, "bulk_metal_cohesive_energy_eV": {"r²SCAN+rVV10": 6.11, "RPBE": 4.83, "PBEsol": 6.41}, "clean_slab_in_r²SCAN+rVV10": {"work_function_eV": 3.84}, "notes_on_the_results": {"doubts": ["On the learned potentials, bonds of the slab parted under 94% of the clusters of four that were let down on it. Such structures are many, so a lower one may well have been missed, for the lone adatom too.", "The program questioned the state or energy of the free atom in PBEsol (fractionally_occupied_shell)."]}, "run_times": ["relaxations with a learned potential, and not DFT, 3 runs (97 to 98 atoms): 7 to 12 s each on one shared H100.", "search for a cluster's structures on the learned potential PET-MAD-S v1.6.0, 2 runs (97 to 98 atoms): 196 to 1,171 s each on 8 vCPUs (AMD EPYC, Intel Xeon).", "search for a cluster's structures on the learned potential PET-OMat-S v1.0.0, 2 runs (97 to 98 atoms): 223 to 336 s each on 8 vCPUs (AMD EPYC, Intel Xeon).", "r²SCAN+rVV10 points of a first look at a cluster, in the DFT code, 8 runs (97 to 98 atoms): 10 to 17 s each on one H100.", "r²SCAN+rVV10 points of a first look at a cluster (first steps chosen on PET-MAD-S v1.6.0, corrected to them), in the DFT code, 7 runs (97 to 98 atoms): 19 to 25 s each on one H100.", "r²SCAN+rVV10 points of a first look at a cluster (first steps chosen on PET-OMat-S v1.0.0, corrected to them), in the DFT code, 8 runs (97 to 98 atoms): 16 to 27 s each on one H100.", "r²SCAN+rVV10 points that relax a cluster (first steps chosen on PET-MAD-S v1.6.0, corrected to them), in the DFT code, 4 runs (97 to 98 atoms): 16 to 36 s each on one H100.", "r²SCAN+rVV10 points that relax a cluster, with the search for lower states (first steps chosen on PET-MAD-S v1.6.0, corrected to them), in the DFT code (98 atoms): 73 s on one H100.", "search for a cluster's structures at the lone adatom's depth, on the learned potential PET-MAD-S v1.6.0, 2 runs (98 atoms): 240 to 333 s each on 16 vCPUs (AMD EPYC).", "search for a cluster's structures at the lone adatom's depth, on the learned potential PET-OMat-S v1.0.0, 2 runs (98 atoms): 111 to 270 s each on 16 vCPUs (AMD EPYC).", "r²SCAN+rVV10 points that relax a cluster (first steps chosen on PET-OMat-S v1.0.0, corrected to them), in the DFT code, 2 runs (98 atoms): 20 to 23 s each on one H100.", "r²SCAN+rVV10 points that relax a cluster, with the search for lower states (first steps chosen on PET-OMat-S v1.0.0, corrected to them), in the DFT code, 2 runs (97 to 98 atoms): 71 to 84 s each on one H100.", "RPBE points that relax a cluster, with the search for lower states (first steps chosen on PET-OMat-S v1.0.0, corrected to them), in the DFT code, 2 runs (97 to 98 atoms): 31 to 36 s each on one H100.", "PBEsol points that relax a cluster, with the search for lower states (first steps chosen on PET-OMat-S v1.0.0, corrected to them), in the DFT code, 2 runs (97 to 98 atoms): 33 to 37 s each on one H100.", "r²SCAN+rVV10 single points of a cluster lifted off its slab, with the search for lower states, in the DFT code (2 atoms): 21 s on one H100.", "r²SCAN+rVV10 relaxation of a clean slab (96 atoms): 940 s on 16 vCPUs (AMD EPYC).", "test of whether clusters break a slab's bonds, on the learned potential PET-MAD-S v1.6.0 (100 atoms): 231 s on 4 vCPUs (Intel Xeon).", "test of whether clusters break a slab's bonds, on the learned potential PET-OMat-S v1.0.0 (100 atoms): 98 s on 4 vCPUs (AMD EPYC).", "drawing of a cluster's random starts, 5 runs (97 to 99 atoms): 2 to 4 s each on 4 vCPUs (Intel Xeon).", "RPBE relaxation of a clean slab, 2 runs (96 atoms): 62 to 275 s each on 16 vCPUs (AMD EPYC).", "PBEsol relaxation of a clean slab, 2 runs (96 atoms): 104 to 673 s each on 16 vCPUs (Intel Xeon).", "r²SCAN+rVV10 points that relax a cluster, with the search for lower states, in the DFT code (97 atoms): 57 s on one H100.", "RPBE points that relax a cluster, with the search for lower states, in the DFT code (97 atoms): 31 s on one H100.", "PBEsol points that relax a cluster, with the search for lower states, in the DFT code (97 atoms): 51 s on one H100.", "r²SCAN+rVV10 single point of a clean slab, with the search for lower states, in the DFT code (96 atoms): 2,075 s on 16 vCPUs (AMD EPYC).", "r²SCAN+rVV10 states of a free atom in the DFT code (1 atoms): 323 s on 8 vCPUs (AMD EPYC).", "r²SCAN+rVV10 relaxation of a bulk metal in the DFT code (1 atoms): 10 s on 8 vCPUs (AMD EPYC).", "RPBE single point of a clean slab, with the search for lower states, in the DFT code (96 atoms): 512 s on 16 vCPUs (AMD EPYC).", "RPBE states of a free atom in the DFT code (1 atoms): 24 s on 8 vCPUs (AMD EPYC).", "RPBE relaxation of a bulk metal in the DFT code (1 atoms): 8 s on 8 vCPUs (AMD EPYC).", "PBEsol single point of a clean slab, with the search for lower states, in the DFT code (96 atoms): 414 s on 16 vCPUs (Intel Xeon).", "PBEsol states of a free atom in the DFT code (1 atoms): 16 s on 8 vCPUs (AMD EPYC).", "PBEsol relaxation of a bulk metal in the DFT code (1 atoms): 7 s on 8 vCPUs (AMD EPYC)."]}